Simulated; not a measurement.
{"formula": "Fr4O5Te", "space_group": "I4", "property": "band gap", "method": {"name": "HSE06, without phonons or spin–orbit coupling, but for the values that name the coupling", "program": "dft", "known_error": "In our tests on 150 semiconductors to which it gave 1 to 4 eV, HSE06 missed the measured gap by 0.3 eV on average, and was up to about 1 eV too narrow in ionic ones."}, "notes": ["The change that spin–orbit coupling makes to the gap is from HSE06 made self-consistent with it.", "The remaining notes are on the crystal's structure and ground state.", "Nearly all the compounds of Fr from which the hull is built are copies of like elements' compounds, so a missing competing phase is likelier than usual."], "values": {"band_gap_eV": 3.11, "gap_type": "direct", "valence_top_at": "Γ", "conduction_bottom_at": "Γ", "least_direct_gap_eV": 3.11, "band_gap_with_spin_orbit_eV": 3.1, "least_direct_gap_with_spin_orbit_eV": 3.1}, "structure": {"cell": {"a": 8.985, "c": 6.07}, "sites": [["Fr", "8c", 0.0965, 0.301, 0], ["O", "2a", 0, 0, 0.1582], ["O", "8c", 0.0725, 0.1967, 0.5242], ["Te", "2a", 0, 0, 0.4648]], "relaxed_in": "r²SCAN+rVV10", "starting_structure": "a guess, made by putting other elements into another crystal's structure, with its cell estimated from like compounds, by learned potentials and a fit to DFT's volumes"}, "ground_state": {"method": "r²SCAN+rVV10", "program": "dft", "energy_above_hull_meV_per_atom": 0, "band_gap_eV": 2.08, "band_gap_with_spin_orbit_eV": 2.09, "magnetic_order": "none"}, "run_times": {"this_property": ["HSE06 single point with band energies (10 atoms, 45 k-points, bands at 4 k-points): 26 s on 16 vCPUs (Intel Xeon).", "HSE06 single point (10 atoms, 3×3×3 k-mesh): 16 s on 16 vCPUs (Intel Xeon).", "HSE06+SOC single point (10 atoms, 3×3×3 k-mesh): 4.5 min on 32 vCPUs (Intel Xeon).", "Together these used 2.6 vCPU-hours."]}}